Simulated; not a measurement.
{"formula": "NiPS", "space_group": "Pmn2_1", "property": "magnetic ground state among collinear orders", "method": {"name": "r²SCAN", "program": "dft", "known_error": "On metals of V to Ni other than oxides and halides in our tests, it told rightly whether a magnet has a net moment or is an antiferromagnet in 82 of 96, made strong magnets' net moments 14% too large on average, and gave moments to 13 of 22 that have no magnetic order. Its competing phases and elements may have used any of our builds. Put on one zero, their energies agreed within 0.13 meV per atom in nine of ten, but about one magnetic run in fifty ended in another state."}, "notes": ["The moments are spins alone, and a site's is that within a sphere whose radius is about 0.4 of its atom's shortest bond.", "Moments that are too large can reverse the polarisation's sign, as they do in iron.", "In our tests r²SCAN made most magnetic metals' net moments too large, a few by over half. A weak moment can be several times too large, and even a large one may not be real."], "caution": "Some of these results are doubtful; see the notes after them.", "values": {"magnetic_order": "ferromagnetic", "kind_of_order_is_decided_in_this_method": false, "net_moment_μB_per_formula_unit": 0.55, "magnetisation_T": 0.15, "site_moments_μB": {"Ni": 0.46, "S": 0.06}, "spin_polarisation_at_fermi_level_percent": -9, "list_of_orders": [{"order": "parallel spins", "energy_meV_per_magnetic_atom": 0}, {"order": "spins opposed in none of the Ni–Ni pairs at 3.46 Å, none at 3.91 Å and all at 4.04 Å", "energy_meV_per_magnetic_atom": 4.8}, {"order": "spins opposed in none of the Ni–Ni pairs at 3.46 Å, half at 3.91 Å and half at 4.04 Å", "energy_meV_per_magnetic_atom": 9.2}, {"order": "spins opposed in half of the Ni–Ni pairs at 3.46 Å, 1/4 at 3.91 Å and 3/4 at 4.04 Å (0.3 μB on Ni)", "energy_meV_per_magnetic_atom": 11.1}, {"order": "spins opposed in all of the Ni–Ni pairs at 3.46 Å, half at 3.91 Å and half at 4.04 Å (0.2 μB on Ni)", "energy_meV_per_magnetic_atom": 12.6}]}, "structure": {"cell": {"a": 3.463, "b": 4.588, "c": 5.496}, "sites": [["Ni", "2a", 0, 0.238, 0], ["P", "2a", 0, 0.056, 0.384], ["S", "2a", 0, 0.4305, 0.6142]], "relaxed_in": "r²SCAN", "starting_structure": "a guess, made by putting other elements into a known structure and scaling its cell"}, "ground_state": {"method": "r²SCAN", "program": "dft", "energy_above_hull_meV_per_atom": 31}, "notes_on_the_results": {"notes": ["By their coarse meshes of k-points, the list's energies can be several meV off.", "The polarisation is averaged over about 0.1 eV, and is negative since it favours the minority spin.", "The crystal's relaxation began in space group P2_1 with 6 atoms in the primitive cell, and ended within 0.03 Å of the higher symmetry of space group Pmn2_1.", "The crystal lies 31 meV per atom above another structure of this formula, one built by analogy with a form of PdPS, in space group Pbcn.", "The magnetic order is undecided, since the lowest states are too close to rank with confidence. One of them has opposed spins and no net moment, and the values are for another. DFT often gives a metal weak moments that the real one lacks, so this one's may not be real.", "This is the lowest state found from 12 collinear starts. The list's distances and energies, per Ni, are from rougher runs with fewer k-points, on the structure relaxed from parallel spins. With the two compared states relaxed and with the full k-points, the best other state lies 2.8 meV per Ni higher. The list leaves out further states, from +12.2 up."]}}